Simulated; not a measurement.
{"formula": "Y2Ni2GaAl", "space_group": "Pm", "property": "Bader charges", "method": {"name": "r²SCAN, with Bader's analysis of the density", "program": "our DFT code", "known_error": "In our tests on over 100 crystals, our DFT code's and VASP's mean charges of an element differed by 0.01 e in the median, and by about 0.3 e at most, in perchlorates, where our DFT code's match a calculation with all the electrons."}, "notes": ["Sites are numbered by element in the order of the structure's list, and are given only where an element's atoms differ by 0.05 e or more.", "A Bader charge is not an oxidation state: in a salt it's usually smaller, and in an alloy it also counts how the atoms share the space.", "Our own script averages the atoms' charges, and gives any maximum of the density on a bond between two like atoms of a non-metal or metalloid to those atoms.", "Electrons between the atoms, as in an electride, count as an atom's unless the density has a maximum there."], "structure": {"cell": {"a": 6.975, "b": 3.826, "c": 12.036, "beta": 90.15}, "sites": [["Y", "1a", 0, 0, 0], ["Y", "1a", 0.0032, 0, 0.4152], ["Y", "1a", 0.1298, 0, 0.7056], ["Y", "1a", 0.4997, 0, 0.9129], ["Y", "1a", 0.5082, 0, 0.5016], ["Y", "1a", 0.6321, 0, 0.2066], ["Ni", "1a", 0.2143, 0, 0.2074], ["Ni", "1a", 0.7141, 0, 0.7074], ["Ni", "1b", 0.2055, 0.5, 0.8757], ["Ni", "1b", 0.2161, 0.5, 0.5379], ["Ni", "1b", 0.7064, 0.5, 0.0375], ["Ni", "1b", 0.7092, 0.5, 0.3733], ["Ga", "1b", 0.4722, 0.5, 0.7071], ["Ga", "1b", 0.8359, 0.5, 0.5873], ["Ga", "1b", 0.9742, 0.5, 0.2079], ["Al", "1b", 0.3279, 0.5, 0.0905], ["Al", "1b", 0.3315, 0.5, 0.3248], ["Al", "1b", 0.8272, 0.5, 0.8223]], "relaxed_in": "r²SCAN", "starting_structure": "a guess, made by putting other elements into another crystal's structure, and relaxing or resizing it with learned potentials"}, "values": {"mean_charges_e": {"Y": 1.57, "Ni": -1.6, "Ga": -0.56, "Al": 0.64}, "charges_of_unlike_sites_e": {"Ni1": -2.11, "Ni2": -1.49, "Ni3": -1.59, "Ni4": -1.43, "Ni5": -1.58, "Ni6": -1.43, "Ga1": -0.55, "Ga2": -0.54, "Ga3": -0.6, "Al1": 0.61, "Al2": 0.64, "Al3": 0.67}, "mean_basin_volumes_Å3": {"Y": 15.3, "Ni": 21.3, "Ga": 19.7, "Al": 14.2}}, "ground_state": {"method": "r²SCAN", "program": "our DFT code", "energy_above_hull_meV_per_atom": 20, "magnetic_order": "none"}, "run_times": {"this_property": ["Our DFT code, r²SCAN single point with Bader charges (18 atoms, 270 k-points): 66 s on 16 vCPUs (AMD EPYC)."]}}